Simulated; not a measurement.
{"series": "H adsorbed at steps", "what_changes": "the surface and its step", "about": "These values are gathered from the members' own records, and the series may have further members that aren't given here. A pair of members is compared in the methods that have both. The methods disagree on it if two put it in opposite orders, each by more than any stated margin, and it's otherwise too close to tell if one is within that margin. Signs are counted likewise. A percentage is null where the mean size is within the margin. Agreement between methods doesn't show that they're right.", "quantities": [{"quantity": "the binding to the step, in eV", "methods_and_checks": [{"for": ["the A step (close-packed, with a square microfacet) on Cu(111)", "the B step (close-packed, with a triangular microfacet) on Cu(111)", "the step along [011] on Cu(100)"], "about": "Single points in VASP on PBEsol's structures, each stretched to the method's own bulk lattice, at 0 K and with no reconstruction. The k-mesh is about 1.4 times as dense each way as our usual one. The method missed our check of whether guests gather at steps: r²SCAN+rVV10 matched 27 of 29 observations on our usual k-mesh, but so does always guessing steps. The cell's size is the largest numerical error that we found. In PBEsol tests of guests on Cu, Mo and Ru, terraces about 1.5 times as wide moved the binding by 0.01 to 0.12 eV, which is 5 to 40% of those over 0.1 eV."}, {"for": ["the A step (close-packed, with a square microfacet) on Pt(111)", "the A step (close-packed, with a square microfacet) on Ru(0001)", "the B step (close-packed, with a triangular microfacet) on Ir(111)", "the B step (close-packed, with a triangular microfacet) on Pt(111)", "the B step (close-packed, with a triangular microfacet) on Rh(111)", "the B step (close-packed, with a triangular microfacet) on Ru(0001)", "the step along [010] on TiN(100)", "the step along [1-11] on Mo(110)", "the step along [1-11] on NiAl(110)", "the step along [1-11] on RuAl(110)", "the step along [1-11] on W(110)"], "about": "Single points in VASP on PBEsol's structures, each stretched to the method's own bulk lattice, at 0 K and with no reconstruction. The method missed our check of whether guests gather at steps: r²SCAN+rVV10 matched 27 of 29 observations on our usual k-mesh, but so does always guessing steps. The cell's size is the largest numerical error that we found. In PBEsol tests of guests on Cu, Mo and Ru, terraces about 1.5 times as wide moved the binding by 0.01 to 0.12 eV, which is 5 to 40% of those over 0.1 eV."}, {"for": ["the B step (close-packed, with a triangular microfacet) on Al(111)"], "about": "Single points in VASP on PBEsol's structures, each stretched to the method's own bulk lattice, at 0 K and with no reconstruction. The k-mesh is about 1.7 times as dense each way as our usual one. The method missed our check of whether guests gather at steps: r²SCAN+rVV10 matched 27 of 29 observations on our usual k-mesh, but so does always guessing steps. The cell's size is the largest numerical error that we found. In PBEsol tests of guests on Cu, Mo and Ru, terraces about 1.5 times as wide moved the binding by 0.01 to 0.12 eV, which is 5 to 40% of those over 0.1 eV."}, {"for": ["the B step (close-packed, with a triangular microfacet) on fcc Co(111)"], "about": "Single points in VASP on PBEsol's structures, each stretched to the method's own bulk lattice, at 0 K and with no reconstruction. The method missed our check of whether guests gather at steps: r²SCAN+rVV10 matched 27 of 29 observations on our usual k-mesh, but so does always guessing steps. The cell's size is the largest numerical error that we found. In PBEsol tests of guests on Cu, Mo and Ru, terraces about 1.5 times as wide moved the binding by 0.01 to 0.12 eV, which is 5 to 40% of those over 0.1 eV. For cobalt, r²SCAN+rVV10 may be unreliable. Unlike PBEsol, RPBE and the LDA, it puts the fcc crystal below the hcp one in our runs, and its energies of steps on fcc Co(100) are 53 to 71% above PBEsol's."}], "members": [{"member": "the A step (close-packed, with a square microfacet) on Cu(111)", "r²SCAN+rVV10": 0.06, "PBEsol": 0.05, "RPBE": 0.04}, {"member": "the A step (close-packed, with a square microfacet) on Pt(111)", "note": "The single points leave forces of up to 0.40 eV/Å in r²SCAN+rVV10 and 0.57 eV/Å in RPBE, so relaxing further in those methods would change the energy more than usual. This metal is nearly magnetic, and spin wasn't tried, so r²SCAN+rVV10's values may not be of its lowest state.", "r²SCAN+rVV10": 0.15, "PBEsol": 0.19, "RPBE": 0.16}, {"member": "the A step (close-packed, with a square microfacet) on Ru(0001)", "r²SCAN+rVV10": 0.01, "PBEsol": -0.04, "RPBE": 0.01}, {"member": "the B step (close-packed, with a triangular microfacet) on Al(111)", "r²SCAN+rVV10": 0.25, "PBEsol": 0.16, "RPBE": 0.33}, {"member": "the B step (close-packed, with a triangular microfacet) on Cu(111)", "r²SCAN+rVV10": 0.06, "PBEsol": 0.05, "RPBE": 0.04}, {"member": "the B step (close-packed, with a triangular microfacet) on Ir(111)", "note": "The single points leave forces of up to 0.41 eV/Å in RPBE, so relaxing further in that method would change the energy more than usual.", "r²SCAN+rVV10": 0.08, "PBEsol": 0.14, "RPBE": 0.08}, {"member": "the B step (close-packed, with a triangular microfacet) on Pt(111)", "note": "The single points leave forces of up to 0.55 eV/Å in RPBE, so relaxing further in that method would change the energy more than usual. This metal is nearly magnetic, and spin wasn't tried, so r²SCAN+rVV10's values may not be of its lowest state.", "r²SCAN+rVV10": -0.06, "PBEsol": 0.04, "RPBE": -0.01}, {"member": "the B step (close-packed, with a triangular microfacet) on Rh(111)", "note": "This metal is nearly magnetic, and spin wasn't tried, so r²SCAN+rVV10's values may not be of its lowest state.", "r²SCAN+rVV10": 0.03, "PBEsol": 0.02, "RPBE": 0.03}, {"member": "the B step (close-packed, with a triangular microfacet) on Ru(0001)", "r²SCAN+rVV10": 0.04, "PBEsol": 0.03, "RPBE": 0.04}, {"member": "the B step (close-packed, with a triangular microfacet) on fcc Co(111)", "r²SCAN+rVV10": 0.02, "PBEsol": 0.04, "RPBE": 0.04}, {"member": "the step along [010] on TiN(100)", "note": "The single points leave forces of up to 0.56 eV/Å in r²SCAN+rVV10, so relaxing further in that method would change the energy more than usual. ", "r²SCAN+rVV10": 0.95, "PBEsol": 0.98, "RPBE": 0.86}, {"member": "the step along [011] on Cu(100)", "r²SCAN+rVV10": 0.09, "PBEsol": 0.06, "RPBE": 0.1}, {"member": "the step along [1-11] on Mo(110)", "r²SCAN+rVV10": 0.09, "PBEsol": 0.03, "RPBE": 0.1}, {"member": "the step along [1-11] on NiAl(110)", "r²SCAN+rVV10": 0.09, "PBEsol": 0.05, "RPBE": 0.13}, {"member": "the step along [1-11] on RuAl(110)", "note": "In r²SCAN+rVV10, spin lowered most clean stepped slabs of this surface. It wasn't tried here, so that method's values may not be of its lowest state. ", "r²SCAN+rVV10": -0.06, "PBEsol": -0.04, "RPBE": -0.04}, {"member": "the step along [1-11] on W(110)", "r²SCAN+rVV10": 0.27, "PBEsol": 0.18, "RPBE": 0.26}], "agreement": {"margin": 0.05, "all methods": {"on_each_member's_sign": {"agree": 6, "disagree": 0, "too_close_to_tell": 10}, "on_each_pair's_order": {"agree": 61, "disagree": 1, "too_close_to_tell": 58}}, "PBEsol against r²SCAN+rVV10": {"on_each_member's_sign": {"agree": 6, "disagree": 0, "too_close_to_tell": 10}, "on_each_pair's_order": {"agree": 63, "disagree": 1, "too_close_to_tell": 56}, "mean_difference": -0.00812, "mean_absolute_difference_as_percent_of_the_mean_size": 29.0, "mean_absolute_difference_in_changes_between_members_as_percent_of_their_mean_size": 30.3}, "RPBE against r²SCAN+rVV10": {"on_each_member's_sign": {"agree": 8, "disagree": 0, "too_close_to_tell": 8}, "on_each_pair's_order": {"agree": 75, "disagree": 0, "too_close_to_tell": 45}, "mean_difference": 0.00625, "mean_absolute_difference_as_percent_of_the_mean_size": 16.5, "mean_absolute_difference_in_changes_between_members_as_percent_of_their_mean_size": 19.2}}}]}